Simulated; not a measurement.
{"property": "segregation of a dopant, solute or vacancy to a planar fault", "host": "RuAl", "host_structure": "B2", "fault": "top of the slip by [0 0 1] on (1 1 0)", "guest": "Fe on a site of Al", "series": ["Guests on sites of Al at the top of the slip by [0 0 1] on (1 1 0) in B2 RuAl"], "definition": "A segregation energy is that of the cell with the guest at a site, less that with it at the reference, 9.5 Å from the fault's middle. A negative one means that the fault binds the guest. The crystal has slipped by 0.50 of the vector, where its energy is highest, so a negative one lowers the barrier to slip.", "method": "r²SCAN, with plane waves and PAW, in a fixed periodic cell of 120 sites, in which the faults lie 21 Å apart and the guest 8.4 Å from its images. The learned potential PET-MAD, which knows no charge, relaxed 15 starts, with the guest or its neighbours pushed off each site. r²SCAN relaxed every atom, from each ideal site, keeping each start's symmetry, with each atomic plane's centre held sideways. The plane waves faded out smoothly about a cutoff of 510 eV, with Gaussian smearing of 0.2 eV, and energies are taken to zero width. It was relaxed on 3×3×1 k-points, and its energy is on 9×8×3. The DFT code's search for lower electronic states ran on each final structure, on the coarser mesh, and included magnetic ones. PBEsol and RPBE repeated the main sites as single points on r²SCAN's structures, at 390 and 390 eV. The structures were scaled by 0.998 for PBEsol and 1.013 for RPBE, which brings the pure host to that functional's own volume. There is no spin–orbit coupling, and no vibration or temperature. Neighbours are listed out to 3.15 Å, or to 1.22 times the nearest one's distance if that is more.", "known_errors": "These segregation energies haven't been checked against measurements. Wider or longer cells, or denser k-meshes, moved the energies of ten substitutional solutes in nonmagnetic elemental metals by 0.005 eV (5%) on average, and at most by 0.02. Larger cells weren't tried in compounds. A search with three times the starts and no symmetry changed one of 13 cases drawn at random, none of them an interstitial, by over 0.01 eV. That was Ni in TiN, by 0.06, which can leave its site in several directions. A metal's expansion is an estimate, corrected by the finer mesh's stress and a guessed stiffness, and can differ by 0.05 Å from its relaxed structure's.", "doubts": ["Some of these results are doubtful; see the notes after them."], "segregation_energy_on_the_site_nearest_the_fault's_middle_eV": {"r2SCAN": 0.569, "PBEsol": 0.639, "RPBE": 0.578}, "agreement": "The methods agree on the sign. They span 0.07, or 12% of their mean size.", "lowest_site_near_the_fault": {"height_ang": -5.3, "segregation_energy_eV": {"r2SCAN": 0.021, "PBEsol": 0.005, "RPBE": 0.006}}, "sites": [{"height_ang": -1.22, "segregation_energy_eV": {"r2SCAN": 0.569, "PBEsol": 0.639, "RPBE": 0.578}, "r2SCAN": {"without_the_guest": {"neighbours_ang": "1 Ru at 2.441, 2 Ru at 2.470, 4 Ru at 2.602, 2 Al at 2.848, 2 Al at 2.983", "bader_charge_e": 1.98, "moment_muB": -0.01}, "neighbours_ang": "1 Ru at 2.437, 2 Ru at 2.474, 4 Ru at 2.588, 2 Al at 2.872, 2 Al at 2.979", "move_off_the_site_ang": 0.02, "bader_charge_e": 0.49, "moment_muB": 3.17, "segregation_on_the_coarser_mesh_eV": 0.569}}, {"height_ang": -3.13, "segregation_energy_eV": {"r2SCAN": 0.145, "PBEsol": 0.11, "RPBE": 0.082}, "r2SCAN": {"without_the_guest": {"neighbours_ang": "4 Ru at 2.584, 2 Ru at 2.595, 2 Ru at 2.675, 2 Al at 2.848, 2 Al at 2.983, 2 Al at 3.021", "bader_charge_e": 2.11, "moment_muB": -0.0}, "neighbours_ang": "6 Ru at 2.566, 2 Ru at 2.663, 2 Al at 2.835, 1 Al at 2.989, 1 Al at 2.997, 2 Al at 3.039", "move_off_the_site_ang": 0.0, "bader_charge_e": 0.55, "moment_muB": 2.91, "segregation_on_the_coarser_mesh_eV": 0.127}}, {"height_ang": -5.3, "segregation_energy_eV": {"r2SCAN": 0.021, "PBEsol": 0.005, "RPBE": 0.006}, "r2SCAN": {"without_the_guest": {"neighbours_ang": "4 Ru at 2.580, 4 Ru at 2.584, 2 Al at 2.957, 2 Al at 2.983, 2 Al at 3.021", "bader_charge_e": 2.12, "moment_muB": 0.0}, "neighbours_ang": "2 Ru at 2.543, 4 Ru at 2.556, 2 Ru at 2.575, 2 Al at 2.961, 1 Al at 2.987, 1 Al at 2.993, 2 Al at 3.033", "move_off_the_site_ang": 0.01, "bader_charge_e": 0.54, "moment_muB": 2.8, "segregation_on_the_coarser_mesh_eV": -0.005}}, {"height_ang": -7.37, "segregation_energy_eV": {"r2SCAN": -0.021}, "r2SCAN": {"without_the_guest": {"neighbours_ang": "6 Ru at 2.585, 2 Ru at 2.592, 2 Al at 2.957, 2 Al at 2.983, 2 Al at 3.002", "bader_charge_e": 2.11, "moment_muB": 0.0}, "neighbours_ang": "6 Ru at 2.557, 2 Ru at 2.566, 2 Al at 2.971, 2 Al at 2.990, 2 Al at 3.008", "move_off_the_site_ang": 0.01, "bader_charge_e": 0.53, "moment_muB": 2.77, "segregation_on_the_coarser_mesh_eV": -0.065}}, {"height_ang": -9.51, "role": "the reference", "stands_at_eV": 0.0, "r2SCAN": {"without_the_guest": {"neighbours_ang": "8 Ru at 2.582, 2 Al at 2.969, 2 Al at 2.983, 2 Al at 3.002", "bader_charge_e": 2.12, "moment_muB": -0.0}, "neighbours_ang": "2 Ru at 2.552, 6 Ru at 2.558, 2 Al at 2.978, 2 Al at 2.990, 2 Al at 3.009", "move_off_the_site_ang": 0.0, "bader_charge_e": 0.53, "moment_muB": 2.79}}], "clean_fault_r2SCAN": {"energy_mJ_per_m2": 1130, "expansion_along_the_normal_ang": 0.31, "volume_for_each_site_ang3": 13.47}, "perfect_crystal_r2SCAN": {"space_group": "Pm-3m (221)", "unstrained_cell_to_which_the_indices_refer": {"a_ang": 2.983, "b_ang": 2.983, "c_ang": 2.983, "alpha": 90.0, "beta": 90.0, "gamma": 90.0}, "bulk_modulus_at_fixed_shape_and_sites_GPa": 220}, "structures_r2SCAN": {"about": "The atoms are those nearest the guest, in Å from it, with z along the fault's normal.", "cell_ang": [[0.0, 8.438, 0.0], [-8.95, 0.0, 0.0], [-1.492, 0.0, 21.407]], "at_a_height_of_-1.22_ang": ["Fe 0.000 0.000 0.000", "Ru -0.001 0.000 2.437", "Ru 1.477 0.000 -1.984", "Ru -1.478 0.000 -1.984", "Ru 1.485 2.100 0.279", "Ru 1.485 -2.100 0.279", "Ru -1.487 2.102 0.278", "Ru -1.487 -2.102 0.278", "Al 0.000 2.118 -1.940", "Al 0.000 -2.118 -1.940", "Al 2.978 0.000 -0.018", "Al -2.979 0.000 -0.017", "Al -1.497 2.118 2.728", "Al -1.497 -2.118 2.728", "Al 1.497 2.119 2.728", "Al 1.497 -2.119 2.728", "Ru 2.969 0.000 2.421", "Ru -2.970 0.000 2.421", "Al 0.000 0.000 -4.111", "Al 2.988 2.110 -1.944", "Al 2.988 -2.110 -1.944", "Al -2.990 2.110 -1.944", "Al -2.990 -2.110 -1.944", "Al 0.000 4.219 -0.015"], "at_the_reference": ["Fe 0.000 0.000 0.000", "Ru -1.483 0.000 2.077", "Ru 1.481 0.000 2.078", "Ru 1.478 2.086 0.015", "Ru 1.478 -2.086 0.015", "Ru -1.478 0.000 -2.086", "Ru -1.479 2.086 0.017", "Ru -1.479 -2.086 0.017", "Ru 1.479 0.000 -2.089", "Al 0.000 2.118 -2.093", "Al 0.000 -2.118 -2.093", "Al 2.989 0.000 -0.006", "Al -2.991 0.000 -0.007", "Al -0.001 2.117 2.139", "Al -0.001 -2.117 2.139", "Al -0.001 0.000 4.200", "Al 2.983 2.109 -2.088", "Al 2.983 -2.109 -2.088", "Al -2.983 2.108 -2.087", "Al -2.983 -2.108 -2.087", "Al -0.001 4.219 -0.006", "Al -0.001 0.000 -4.226", "Al 2.982 2.109 2.131", "Al 2.982 -2.109 2.131", "Al -2.984 2.109 2.132", "Al -2.984 -2.109 2.132"]}, "notes_on_the_results": {"doubts": ["r²SCAN gave the host's atoms moments of up to 0.69 μB, though it isn't a magnet, and magnetised the fault even without a guest. It tends to overstate metals' magnetism.", "This is the straight path's top. Without a guest, a path that relaxes sideways is 9% lower in r²SCAN."]}, "run_times": ["r²SCAN relaxation of the perfect crystal, in the DFT code (2 atoms): 15 s on 8 vCPUs (AMD EPYC).", "r²SCAN single points of the perfect crystal, in the DFT code (20 atoms): 61 s on 8 vCPUs (AMD EPYC).", "r²SCAN relaxations and single points along a slip, in the DFT code (20 atoms): 681 s on 16 vCPUs (AMD EPYC).", "a search of a guest's sites and forms on the learned potential PET-MAD (120 atoms): 26 s on 16 vCPUs (Intel Xeon).", "r²SCAN runs of the wide cell without a guest, in the DFT code, 2 runs (120 atoms): 315 to 501 s each on 16 vCPUs (AMD EPYC 9755, Intel Xeon).", "r²SCAN relaxation and single point of a guest at one site, in the DFT code, 5 runs (120 atoms): 839 to 2,731 s each on 32 vCPUs (AMD EPYC, AMD EPYC 9755).", "PBEsol search for the perfect crystal's volume, in the DFT code (2 atoms): 6 s on 8 vCPUs (AMD EPYC).", "PBEsol single points on r²SCAN's structures, in the DFT code, 4 runs (120 atoms): 26 to 34 s each on one H100.", "RPBE search for the perfect crystal's volume, in the DFT code (2 atoms): 9 s on 8 vCPUs (AMD EPYC).", "RPBE single points on r²SCAN's structures, in the DFT code, 4 runs (120 atoms): 28 to 37 s each on one H100."]}